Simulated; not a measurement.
{"formula": "SrNb3Se6", "space_group": "P6_3/mcm", "property": "Bader charges", "method": {"name": "r²SCAN+rVV10, with Bader's analysis of the density", "program": "our DFT code", "known_error": "In our tests on over 100 crystals, our DFT code's and VASP's mean charges of an element differed by 0.01 e in the median, and by about 0.3 e at most, in perchlorates, where our DFT code's match a calculation with all the electrons."}, "notes": ["A Bader charge is not an oxidation state: in a salt it's usually smaller, and in an alloy it also counts how the atoms share the space.", "Our own script averages the atoms' charges, and gives any maximum of the density on a bond between two like atoms of a non-metal or metalloid to those atoms.", "Electrons between the atoms, as in an electride, count as an atom's unless the density has a maximum there."], "values": {"mean_charges_e": {"Sr": 1.53, "Nb": 1.43, "Se": -0.97}, "mean_basin_volumes_Å3": {"Sr": 20.8, "Nb": 14.4, "Se": 30.3}}, "structure": {"cell": {"a": 6.051, "c": 15.607}, "sites": [["Sr", "2b", 0, 0, 0], ["Nb", "2a", 0, 0, 0.25], ["Nb", "4c", "1/3", "2/3", 0.25], ["Se", "12k", 0.3383, 0, 0.1441]], "relaxed_in": "r²SCAN+rVV10", "starting_structure": "a guess, made by putting other elements into another crystal's structure, and relaxing or resizing it with learned potentials"}, "ground_state": {"method": "r²SCAN+rVV10", "program": "our DFT code", "energy_above_hull_meV_per_atom": 0, "magnetic_order": "none"}, "run_times": {"this_property": ["Our DFT code, r²SCAN+rVV10 single point with Bader charges (20 atoms, 256 k-points): 29 s on 16 vCPUs (Intel Xeon)."]}}